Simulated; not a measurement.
{"formula": "Ba3CaGe2O6", "space_group": "P-3m1", "property": "orbital make-up of the electronic states", "method": {"name": "r²SCAN, with Löwdin's projections of the states", "program": "our DFT code", "known_error": "In our tests on 61 crystals, our DFT code and VASP agreed within 0.05 eV on a centre and 1 point on a share nine times in ten, but another choice of orbitals often changes a share by 10 to 60% of itself, and typically moves a centre by 0.1 eV, or by 0.3 for an early metal's d and 0.7 for a metal's p."}, "notes": ["Our DFT code projects the states on free atoms' orbitals, made orthogonal by Löwdin's method, and our own script averages over energy, so counts and shares are approximate.", "A shell's centre is the mean energy of the middle 80% of its filled states, over all its element's atoms, and its marks are the means around their 10% and 90% points. Its count includes its share of the bonds, so a formally empty shell has one too.", "What a shell has below the lowest energy that is counted, as in the 2s bands of N, O and F, is left out, so its count can be short.", "Energies are from the valence-band top, and states are counted down to −12 eV, or −17 for Ba 5p and Ge 4s. A shell may have gaps between its marks, so its centre is a mean and needn't be a level. Weight in a distant band can pull a mark far out, and the centre too.", "The shares of the highest filled and the lowest empty state are means over any states that are degenerate with them. Those within 0.3 eV can differ, since a flatter band nearby can outweigh that state.", "The rest of the states lies in shells that aren't named, such as most elements' outer s, or in no orbital, as between the atoms. Most metals' empty p shells aren't projected on, so their neighbours' counts and shares take in part of that weight.", "The empty d shells of Ba and Ca are projected on for the shares, and not for the counts.", "The d shells of Ba and Ca are wide enough to take in part of the neighbours' states, so their weight in the filled states can be too high.", "These states are calculated without spin–orbit coupling, which would split Ba 5p.", "The remaining notes are on the crystal's structure and ground state.", "The gap in r²SCAN is typically 20 to 30% too narrow, by our tests."], "values": {"filled_shells": {"Ba 5p": {"electrons_per_atom": 5.9, "centre_eV": -12.23, "lower_mark_eV": -12.5, "upper_mark_eV": -11.8}, "Ge 4s": {"electrons_per_atom": 1.2, "centre_eV": -5.46, "lower_mark_eV": -7.5, "upper_mark_eV": -0.5}, "Ge 4p": {"electrons_per_atom": 1.6, "centre_eV": -2.97, "lower_mark_eV": -4.4, "upper_mark_eV": -0.5}, "O 2p": {"electrons_per_atom": 5.2, "centre_eV": -2.88, "lower_mark_eV": -5.1, "upper_mark_eV": -1.5}}, "shares_within_0.3_eV_of_the_valence_band_top_percent": {"O 2p": 37, "Ge 4p": 26, "Ge 4s": 18, "Ba 5d": 13, "Ca 3d": 1, "the rest": 5}, "shares_within_0.3_eV_of_the_conduction_band_bottom_percent": {"Ba 5d": 52, "Ge 4p": 20, "O 2p": 15, "Ca 3d": 1, "Ge 4s": 1, "the rest": 12}, "shares_of_the_highest_filled_state_percent": {"O 2p": 35, "Ge 4p": 31, "Ge 4s": 20, "Ba 5d": 11, "the rest": 4}, "shares_of_the_lowest_empty_state_percent": {"Ba 5d": 57, "Ge 4p": 17, "O 2p": 15, "the rest": 11}}, "structure": {"cell": {"a": 5.935, "c": 6.988}, "sites": [["Ba", "1a", 0, 0, 0], ["Ba", "2d", "1/3", "2/3", 0.357], ["Ca", "1b", 0, 0, 0.5], ["Ge", "2d", "1/3", "2/3", 0.8306], ["O", "6i", 0.1782, 0.8218, 0.6976]], "relaxed_in": "r²SCAN", "starting_structure": "a guess, made by putting other elements into another crystal's structure, and relaxing or resizing it with learned potentials"}, "ground_state": {"method": "r²SCAN", "program": "our DFT code", "energy_above_hull_meV_per_atom": 0, "magnetic_order": "none"}, "notes_on_the_results": {"notes": ["The highest energy at which Ba 5p holds most of the states is −11.88 eV, and the next band begins 4.00 eV above that."]}, "run_times": {"this_property": ["Our DFT code, r²SCAN single point with density of states, 2 runs (12 atoms, 100 k-points, 968-point k-mesh for the density of states): 16 to 17 s each on 16 vCPUs (AMD EPYC).", "Of these, the runs added for the analysis of the shells (methods run: r²SCAN) used 4.3 vCPU-minutes.", "Of these, the runs added for the analysis of the band edges (methods run: r²SCAN) used 4.5 vCPU-minutes.", "A calculation may also rest on runs that weren't added for it."]}}